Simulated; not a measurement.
{"property": "local vibrational modes of a defect", "host": "silicon", "formula": "Si", "defect": "Ge on a site of Si paired with N on a site of Si", "symbol": "Ge_Si–N_Si", "charge": "0", "space_group_of_the_host": "Fd-3m", "series": ["Local modes of N on a site of Si paired with another defect, in silicon", "Local modes of Ge_Si–N_Si in silicon, by charge", "Local modes of Ge_Si–N_Si(0) across hosts"], "method": "Every value is calculated by DFT, and not measured, in the plane-wave PAW program VASP 6.6.1, and is in the meta-GGA r²SCAN unless it's under another method's name. The cell has 216 sites, on the lattice of r²SCAN in our DFT code, with one mean-value k-point, a cutoff of 500 eV and the PAW files Ge_d, N_GW_new and Si. Each run began with a rough one in PBEsol. The form and spin that it starts from were the lowest at this charge in HSE06, in a search of many sites, shapes and spins in our DFT code, on an earlier build, in which this charge is stable for some Fermi levels. That leaves out states whose carrier spreads into the host's bands. Such a search misses a lower form in about 4% of cases. r²SCAN relaxed that start, and moved the light atom (N#1) by ±0.02 Å along three axes. The other force constants began as the perfect supercell's in r²SCAN, with guessed springs for new bonds. Those that a local mode needs were then calculated, by further moves along it, until at least 95% of it lay along calculated moves. That analysis is by our own code. To compare methods, r²SCAN, the screened hybrid HSE06 and the GGAs PBEsol and RPBE were each set to relax the defect in a cell of 64 sites with one k-point, and to move it there along the highest of those modes, up to three (only the highest of a degenerate set), allowing for a small change in their shape. All keep that one lattice. Each method's own would change its values. There is no dispersion term, spin–orbit coupling, temperature or zero-point expansion of the lattice.", "lab_check": "For modes of heavier atoms, r²SCAN passed a check against 45 measured lines in semiconductors, with none in an oxide. It found no mode for one. Its harmonic values of the rest were 2.0% off on average and 9% at worst, and its changes between defects in one host were 8% off, with the right sign in 269 of the 270 that were over 3%. HSE06 was about 2% off, and PBEsol and RPBE 3 to 4% too low. Over both H and heavier atoms, 45 isotope shifts were 4.6% off. Most of the measured lines were read in abstracts, reviews and tables, and no mode in a gap of the host's bands was among them.", "known_error": "In four defects in silicon, a 2×2×2 k-mesh changed the local modes in this cell by at most 1.3%. But it changed the two of H beside Pt by 6% and 25%, and H beside Ag didn't converge on it, so a defect with a deep level and a soft bond can be much further off. Harder PAW files at 950 eV changed 115 defects' modes by 0.5% on average and 7% at most. Moving every atom changed three defects' by at most 0.2%. A mode near a band's edge can count as local in one cell and not in another, and one can be missed if it's weakly localised, above all in a gap, or if it lies mostly on a displaced neighbour. Under 1,000 cm⁻¹ HSE06's values, which come from its forces, are now and then rough. ", "definitions": "A local mode here lies outside the perfect crystal's phonon bands (over 1% above their top, or in a gap and 2.5% clear of them), and has at least 30% of its kinetic energy on the light atoms and their neighbours. The defect's other atoms may have modes of their own, which are given apart, and only where they were calculated and lie over 2% above the bands. The point group is that of the atoms within about 3 Å of the defect, to 0.05 Å. Modes that it makes degenerate are given as one, at their mean, since the cell's shape and its k-points can split them, and can lower the point group too. Wavenumbers are harmonic unless they're called anharmonic, and are for each element's commonest isotope. Whether a mode shows in infrared absorption or Raman scattering isn't calculated. A light atom's force constants and own wavenumbers are with every other atom held, along its three principal axes, and aren't lines of a spectrum. Its quartiles are those of the wavenumbers among which its kinetic energy along that axis is shared once all atoms move. Inside the host's bands these are rough, since they rest mostly on the perfect crystal's force constants, and are no sharp lines. A small v is a vacancy.", "structure_in_r²SCAN": {"shape": "One Ge lies on a 4-fold site of Si, with 3 Si at 2.37 Å. One N lies 0.58 Å from a 4-fold site of Si, with 3 Si at 1.85 Å. Those two atoms are 3.07 Å apart.", "point_group": "C3v", "atoms_Å": {"N#1": "0.000 0.000 0.000", "Si#2": "0.887 -0.882 1.357", "Si#3": "-1.356 -0.885 -0.888", "Si#4": "0.886 1.363 -0.883", "Ge#5": "-1.770 1.781 1.773"}, "largest_force_left_eV/Å": 0.005}, "electrons_in_r²SCAN": {"net_spin_μB": 1, "moments_in_the_atoms'_spheres_μB": {"N#1": 0.06, "Ge#5": 0.28}, "least_gap_within_one_spin_at_the_k_point_eV": 0.83, "energies_of_other_net_spins_above_it_unrelaxed_with_64_sites_and_one_k_point_eV": {"3 μB": 1.22}}, "top_of_the_host's_phonon_bands_in_r²SCAN": "519 cm⁻¹, from the force constants of a perfect cell of 216 sites.", "local_modes": [{"r²SCAN_wavenumber_cm⁻¹": 654, "degeneracy": 2, "split_in_this_cell_into_cm⁻¹": [657, 651], "lies": "26% above the host's phonon bands", "shares_of_its_kinetic_energy": {"N#1": 0.78, "Si#2": 0.07, "Si#3": 0.07, "Si#4": 0.07}, "isotopes_in_r²SCAN": [{"change": "¹⁵N in place of ¹⁴N at N#1", "wavenumber_cm⁻¹": 637, "shift_cm⁻¹": -17.2}], "by_method_with_64_sites_and_one_k_point_cm⁻¹": {"r²SCAN": 646, "HSE06": 669, "PBEsol": 634, "RPBE": 620}, "methods'_range_as_%_of_their_mean": 7.7}], "light_atoms_in_r²SCAN": [{"atom": "N#1", "neighbours_Å": {"Si#2": 1.846, "Si#3": 1.847, "Si#4": 1.849}, "principal_axes": [{"axis": "0.71 0.01 0.70", "force_constant_eV/Å²": 18.3, "own_wavenumber_cm⁻¹": 595, "quartiles_cm⁻¹": [660, 660, 660]}, {"axis": "-0.40 -0.82 0.41", "force_constant_eV/Å²": 17.9, "own_wavenumber_cm⁻¹": 589, "quartiles_cm⁻¹": [650, 650, 650]}, {"axis": "-0.58 0.57 0.58", "force_constant_eV/Å²": 5.0, "own_wavenumber_cm⁻¹": 312, "quartiles_cm⁻¹": [270, 290, 350]}]}], "bonds_by_method_with_64_sites_and_one_k_point_Å": {"mean from N#1 to Si#2, Si#3 and Si#4": {"r²SCAN": 1.856, "HSE06": 1.85, "PBEsol": 1.863, "RPBE": 1.876}}, "host_crystal": {"primitive_cell_Å": ["0.0000 2.7221 -2.7221", "-2.7221 -2.7221 0.0000", "0.0000 2.7221 2.7221"], "supercell_matrices": {"216 sites": [[-3, -6, -3], [-3, 0, 3], [-3, 0, -3]], "64 sites": [[-2, -4, -2], [-2, 0, 2], [-2, 0, -2]]}}, "run_times": ["r²SCAN relaxation, force constants and local modes, in VASP, in the main cell (216 atoms): 8,672 s on 32 vCPUs (AMD EPYC).", "r²SCAN relaxation and displacements, in VASP, in the small cell (64 atoms): 580 s on 16 vCPUs (Intel Xeon).", "HSE06 relaxation and displacements, in VASP, in the small cell (64 atoms): 634 s on 32 vCPUs (AMD EPYC).", "PBEsol relaxation and displacements, in VASP, in the small cell (64 atoms): 313 s on 16 vCPUs (Intel Xeon).", "RPBE relaxation and displacements, in VASP, in the small cell (64 atoms): 190 s on 16 vCPUs (Intel Xeon).", "r²SCAN single point at another spin, in VASP, in the small cell (64 atoms): 76 s on 16 vCPUs (Intel Xeon)."]}